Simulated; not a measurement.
{"reaction": "Cu(acac)2 + (CH3)3CNH2 → Cu((CH3)3CNH)(acac) + Hacac", "what": "Protolysis in the gas: the (CH3)3CNH of (CH3)3CNH2 takes the place of acac on Cu, and that leaves with its H.", "abbreviations": {"Hacac": "acetylacetone (enol), C5H8O2", "acac": "acetylacetonate, C5H7O2"}, "about": "One reaction of two uncharged molecules in the gas. The first is a precursor for atomic layer or chemical vapour deposition, a fragment of one or the product of its earlier exchanges, and the other a co-reactant, etchant, by-product or radical that it may meet. Such reactions run where doses overlap, and are only analogues of those on a surface. The reaction was listed by rule, so the same pair may react faster in another way, and its molecules may never have been made. Each is taken as a monomer, though some, such as BH3 and many of Al's, dimerise. Formulas show which atoms are joined, and no multiple bonds.", "method": {"program": "PySCF 2.15.1, in Gaussian basis sets with density fitting. Elements beyond Kr have scalar-relativistic core potentials, and lighter ones no relativity.", "search": "The learned potential OrbMol-v2 searched each molecule's shapes, conformers and spins. It sought the path from random guesses with the bonds half made, and by drawing the free molecules together, and followed each saddle down on both sides. Isomers of one complex are taken to interconvert freely.", "structures": "The lowest few forms of each molecule and the lowest path's saddles were relaxed in ωB97X-D3(BJ), in def2-TZVP with def2-SVP on C and H. So were that path's intermediates, and the reactants' complex and the deepest one where the potential binds them by over 34 kJ/mol, in one whole spin. That functional also gave the harmonic vibrations (by finite differences), the dipoles, the Mayer bond orders and the Hirshfeld charges, whose free atoms are spherical, spin-restricted Hartree–Fock ones.", "energies": "Single points on those structures in def2-TZVPD, with no counterpoise correction. ωB97M-V is the main method, and each molecule has the spin that is lowest in it. Open shells are unrestricted, and so is a singlet saddle, pair's complex or molecule with a partly filled d shell, where ωB97X-D3(BJ) finds that lower. Those states were tested for stability only in that functional, from which the others start. The d⁰ molecules of Cr, Ru and Os were tested too, unless a doubt says otherwise, but are taken as open shells only where all four functionals prefer that by 8 kJ/mol or more, since exact exchange favours it. Other singlet molecules are restricted and untested. r²SCAN has no exact exchange, and usually puts barriers too low. Spin–orbit coupling is left out, but for the levels of free O, OH and halogen atoms, which are from separate first-order PBE0 runs in our DFT code.", "thermal_terms": "Ideal gases at 1 bar, of rigid rotors with unscaled harmonic vibrations, each in one conformer. The entropy of modes under about 100 cm⁻¹ is damped by Grimme's formula. All the methods share these terms.", "rates": "Transition-state theory from the free reactants over each saddle, with Eckart's tunnelling. That is in series with their meeting, as hard spheres 5 Å across, and with the products' parting, by detailed balance with such a meeting (or for a single product, with its falling apart at kT/h). They're forward rates, in the limit of high pressure, with any complex in a steady state. An error of 10 kJ/mol changes one eightfold at 300 °C. The shared entropies' error can be tenfold too, and isn't in the spread."}, "known_errors": ["Against measurements on small molecules, ωB97M-V missed three of our five marks. Its reaction enthalpies are off by 7 kJ/mol on average (8%) in 27 cases with no transition metal, which passed, and by 20 (24%) in 14 with one, which missed. Its 16 rates of abstraction are off threefold on average, which passed. Its 12 other rates are off twentyfold, and their changes between like cases by 106%, which missed. The worst are its only two of transition metals: Ti(NMe2)4 with NH3 is ten million times too slow, for no known reason, and Fe(CO)4 with H2, which changes spin, 20,000 times too fast. Its 20 activation energies are off by 7 kJ/mol (42%), which missed. In that order CCSD(T), which lacks that Ti case, is off by 6%, 16%, elevenfold, eightfold and 21%. Four more cases have no calculated rate. Nearly all the rates are of silanes and germanes, and none is of Mo, W, Ru, Rh or Ir, nor of an exchange between centres, a silylation, an addition to an oxo or a transfer of O.", "In 47 random cases with a rate, most of them small, a separate search from other random starts gave one over ten times higher in 1 (2%), by 300,000 times, and over ten times lower in 2.", "DFT refines only the potential's lowest saddle for a stage, unless that fails. "], "molecules": {"Cu(acac)2": {"spin": "doublet", "reacting_bonds": ["Cu–O 1.92 Å, order 0.58; summed over that group's 2 donor atoms, 1.16"], "charges_e": ["Cu +0.65"], "dipole_D": 0.0, "symmetry_number": 4}, "(CH3)3CNH2": {"spin": "singlet", "reacting_bonds": ["H–N 1.02 Å, order 0.99"], "dipole_D": 1.29, "symmetry_number": 1}, "Cu((CH3)3CNH)(acac)": {"spin": "doublet", "reacting_bonds": ["Cu–N 1.80 Å, order 1.07"], "charges_e": ["Cu +0.51"], "dipole_D": 0.38, "symmetry_number": 1}, "Hacac": {"spin": "singlet", "reacting_bonds": ["H–O 1.01 Å, order 0.86"], "dipole_D": 3.23, "symmetry_number": 1}}, "reaction_enthalpy_at_298_K_kJ_mol": {"ωB97M-V": 96.0, "PW6B95-D3(BJ)": 92.8, "PBE0-D3(BJ)": 86.8, "r²SCAN-D4": 84.1, "range": "11.9 kJ/mol, 13% of their mean size", "signs": "agree"}, "of_which_zero_point_kJ_mol": -2.8, "reaction_entropy_at_298_K_J_mol_K": 24.0, "ωB97M-V_reaction_free_energy_at_1_bar_kJ_mol": {"100 °C": 87.2, "200 °C": 85.2, "300 °C": 83.3, "400 °C": 81.5}, "paths": [{"whole_spin": "doublet", "tries": 76, "path": "The lowest found. A lower one may exist.", "stages": [{"no_barrier": "On the potential the free products can fall together into the reactants' complex with no barrier. ωB97X-D3(BJ) single points at 19 places on that approach, from +7 to -147 kJ/mol over those molecules in their lowest spins, show none over 4 kJ/mol, though one between two of them wouldn't show, and that functional and basis tend to bind more than ωB97M-V does."}], "lowest_complexes_found": [{"what": "the reactants' complex", "enthalpy_over_the_free_reactants_at_298_K_kJ_mol": {"ωB97M-V": -55.5, "PW6B95-D3(BJ)": -50.7, "PBE0-D3(BJ)": -50.7, "r²SCAN-D4": -49.8, "range": "5.7 kJ/mol, 11% of their mean size", "signs": "agree"}, "entropy_at_298_K_J_mol_K": -167.7, "parting": ["Cu–O 1.95 Å, order 0.55; summed over that group's 2 donor atoms, 1.08", "H–N 1.02 Å, order 0.97"], "forming": ["Cu–N 2.32 Å, order 0.21", "H–O 2.88 Å, order 0.00"], "charge_on_the_first_reactants_atoms_e": -0.08, "spin_on_them": 1.0}]}], "rates": {"no_saddle": "The methods enter only by the reaction's free energy, so their agreement says nothing of the rate's error.", "°C": [100, 200, 300, 400], "log10_rate_constant_cm3_per_molecule_and_s": {"ωB97M-V": [-21.8, -18.9, -17.1, -15.8], "PW6B95-D3(BJ)": [-21.3, -18.6, -16.8, -15.5], "PBE0-D3(BJ)": [-20.5, -17.9, -16.2, -15.1], "r²SCAN-D4": [-20.1, -17.6, -16.0, -14.9], "range": [1.7, 1.3, 1.1, 0.9]}, "ωB97M-V_log10_chance_per_collision": [-12.3, -9.5, -7.6, -6.4], "ωB97M-V_limited_at_300_°C_by": "the products' parting, so this is only a ceiling, and the need to line up can make the real rate far lower"}, "run_times": ["search over shapes, conformers and spins, with the learned potential OrbMol-v2, 2 runs (29 to 30 atoms): 70 to 102 s each on 16 vCPUs (AMD EPYC, Intel Xeon).", "ωB97X-D3(BJ) relaxations and vibrations, and single points in four functionals, in PySCF, 2 runs (29 to 30 atoms): 5,651 to 7,136 s each on 16 vCPUs (AMD EPYC).", "search over shapes, conformers and spins, with the learned potential OrbMol-v2, 2 runs (15 to 16 atoms): 31 to 67 s each on 4 vCPUs (AMD EPYC).", "ωB97X-D3(BJ) relaxations and vibrations, and single points in four functionals, in PySCF (16 atoms): 340 s on 4 vCPUs (AMD EPYC).", "ωB97X-D3(BJ) relaxations and vibrations, and single points in four functionals, in PySCF (15 atoms): 399 s on 8 vCPUs (AMD EPYC).", "search for a reaction's path, with the learned potential OrbMol-v2 (45 atoms): 2,099 s on 16 vCPUs (Intel Xeon).", "ωB97X-D3(BJ) single points along a path, in PySCF (45 atoms): 6,855 s on 32 vCPUs (AMD EPYC).", "ωB97X-D3(BJ) relaxation of a complex, its vibrations, and single points in four functionals, in PySCF (45 atoms): 26,378 s on 32 vCPUs (AMD EPYC)."]}